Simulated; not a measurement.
{"series": "Thermal ALD from Ir(hfac)(CO)2 and HCOOH", "what_changes": "the film or its face", "about": "These values are gathered from the members' own records, and the series may have further members that aren't given here. A pair of members is compared in the methods that have both. The methods disagree on it if two put it in opposite orders, each by more than any stated margin, and it's otherwise too close to tell if one is within that margin. Signs are counted likewise. A percentage is null where the mean size is within the margin. Agreement between methods doesn't show that they're right.", "quantities": [{"quantity": "the lowest temperature at which the film grows, limited or not, in K", "methods_and_checks": ["Our own mean-field simulations of thermal ALD on one face of the film, every 25 °C from 50 to 650 °C, with rate constants from plane-wave DFT: rev-vdW-DF2's structures and vibrations, and each functional's single points. Doses are 10 Pa of the precursor for 2 s and 100 Pa of each co-reactant for 10 s. optB88-vdW is close kin to rev-vdW-DF2, and RPBE has no dispersion, which can give a molecule a false barrier to landing. The model has only the film's own surface and buries free carbon only where a quantity says so, so it can miss the decomposition that ends a real window. It assumes that by-products never return, so that an uphill cycle can run, that a dose of Si or B limits itself, and that just one layer of a compound film can react in a cycle, and mixes freely. It also assumes that H and a co-reactant's own species don't crowd the precursor's, though in DFT's layers they do. Many windows rest on that, so a note gives rev-vdW-DF2's value with shared crowding where it differs. Each cycle has its own list of steps, whose choice can change a carbon-bearing precursor's growth hundreds of times, and decide whether there is any. A full layer can jam, since a step's products need their whole size in it, which can give a false lack of growth. Growth can be very sensitive to those sizes: making one residue 7% smaller cut one cycle's a hundredfold, and giving fragments that differ only in H their own sizes, in place of one, moved some onsets by over 200 K, in several functionals alike. Growth counts as the film's where it's near its composition, the precursor doesn't go on depositing with its residues, and no one foreign solid stays favoured, with over one atom a nm² of its foreign elements on the face, through all the doses (in unlimited growth, the precursor's) of the last cycle, or of most of the last ones where they swing. One usually is after some dose, so a real film may be impure. Growth doesn't count as self-limited where a longer dose of the precursor, or of a co-reactant with Al or Zn, was found to raise the deposit steeply, to several layers. All four functionals put every checked deposition from a halide, a carbonyl or RuO4 too far uphill, by about half of its enthalpy's mean size, so a lack of growth, or etching, may be false even where they agree. This model missed our pass mark against published processes (70% of each outcome right, and temperatures within 50 K, better than guessing their median and 75% in order). So did an earlier version, whose cases guided its changes. It ran at its own doses, on flat faces, and is fitted to no case, but wasn't built blind to any. Growth counted, self-limited or not, at any temperature that the paper tried, unless one foreign solid stayed favoured. The figures are rev-vdW-DF2's. Its new cases are too few for a pass. Of 6 processes that grew the metal, it grew it in 3, but all of those are just old cases with one more dose. In 6 that grew an oxide or a nitride, it grew no metal, but nothing else either. For 7 precursors, its temperatures of decomposition were a mean 219 K from the published ones (42% of the absolute temperature; +162 K with its sign), or 120 K (23%; +40 K) if their carbon can become graphite, against 85 K for guessing their median. Many of the published ones are only upper bounds, and one is disputed. On the old cases, which are no test of the changes, it grew the metal in 19 of the 24 that did (RPBE in 4, and rev-vdW-DF2 in 2 if every adsorbate crowds every other), and wrongly in 3 of the 11 that didn't. It was off by 78 K (16%; +58 K) in 18 lowest reported temperatures of growth, against 47 K for guessing, and by 267 K (50%; +255 K) in 8 of decomposition, or 126 K (24%; +37 K) with graphite, against 86 K. Temperatures outside 50 to 650 °C count as those ends, and without graphite 9 of the 15 precursors didn't decompose below 650 °C. Most of the processes that grew the metal burn the ligands of Ru, Rh or Ir, and none confirms the model's growth from a chloride, or of a silicide or an aluminide. The model also missed our pass mark on published processes for Co, Cu, Ni, Pt, W and four nitrides, with no silicide or aluminide among them. They were listed beforehand, but the model was then changed after runs on closely related cycles, and a few weren't calculated. In rev-vdW-DF2 it grew the metal in 13 of 15 that did (7 if every adsorbate crowds every other, and 4 in RPBE), though two of those were only a Cu precursor's own decomposition. The count stayed at 13 until more of nitrogen's steps were added, which made it 14, but that came after these results had been seen, so the gain is no test. It grew the metal in just 2 of 12 more that had been set aside as poorer tests. It grew a conducting nitride in 2 of 10 that did, and only from 450 °C. Of 28 that gave an oxide, another nitride or nothing, it wrongly grew the conductor in 11 (4 with that crowding), and nothing in 14. With O₂ or O₃ as the only co-reactant, all 12 processes of Co, Cu, Ni and W really gave oxides, but it gave the metal in 7. It was off by a mean 122 K (23% of the absolute temperature; +89 K with its sign) in 11 lowest reported temperatures of growth, most of all on the nitrides, against 79 K for guessing their median. In 11 temperatures of decomposition, many only bounds and none on Cu or Ni, it was off by 264 K (51%; +264 K), or 135 K (26%; +84 K) with graphite, against 66 K. Those figures count as 650 °C the 2 that didn't grow below that, and the 7 that didn't decompose (1 with graphite)."], "members": [{"member": "Ir(100)", "note": "With shared crowding, none. The cycles already deposit from 623 K in rev-vdW-DF2 (solid C), 648 K in r²SCAN+rVV10 (solid C) and 673 K in optB88-vdW (solid C), and only the favouring of that solid keeps this from counting. How much of it would form wasn't calculated. The precursor's carbon has no sink in the model's main runs, so any that stays shuts the face, and limits the growth by assumption. A lack of deposition by the precursor alone, or a window's upper end, is therefore no sign that it's stable. In the other limit, if its carbon can also become graphite with no barrier, which may be too easy, the precursor alone still stops up to 650 °C in rev-vdW-DF2. Other residues, or fragments that don't reach bare C, can still shut the face, so that is no sign of stability either. At 375 °C in optB88-vdW, where no growth is given, Ir starts to deposit within 200 more cycles, though perhaps not as the pure film. A functional was run so long at one temperature at most, so growth may start late at others too.", "rev-vdW-DF2": 798.0, "r²SCAN+rVV10": 898.0, "optB88-vdW": 798.0, "RPBE": 623.0}, {"member": "Ir(111)", "note": "None up to 923 K in RPBE. With shared crowding, 873 K. The cycles already deposit from 473 K in rev-vdW-DF2 (solid C), 498 K in r²SCAN+rVV10 (solid C) and 473 K in optB88-vdW (solid C), and only the favouring of that solid keeps this from counting. How much of it would form wasn't calculated. The precursor's carbon has no sink in the model's main runs, so any that stays shuts the face, and limits the growth by assumption. A lack of deposition by the precursor alone, or a window's upper end, is therefore no sign that it's stable. In the other limit, if its carbon can also become graphite with no barrier, which may be too easy, the precursor alone still stops up to 650 °C in rev-vdW-DF2. Other residues, or fragments that don't reach bare C, can still shut the face, so that is no sign of stability either. At 400 °C in r²SCAN+rVV10; 575 °C in optB88-vdW the cycles don't settle, but swing, and their mean is given. Such swings need the model's uniform layer, and may not be real.", "rev-vdW-DF2": 848.0, "r²SCAN+rVV10": 923.0, "optB88-vdW": 848.0}, {"member": "Ir(211)", "note": "With shared crowding, 623 K. The cycles already deposit from 473 K in rev-vdW-DF2 (solid C), 498 K in r²SCAN+rVV10 (solid C), 473 K in optB88-vdW (solid C) and 598 K in RPBE (solid C), and only the favouring of that solid keeps this from counting. How much of it would form wasn't calculated. At 400 °C rev-vdW-DF2 favours solid C after Ir(hfac)(CO)2, by 0.21 eV an atom. The model keeps such atoms on top, for another dose to remove, so a real film may be less pure, or that solid. In the model all sites are alike, and each fragment and top has the best place that was found, so on this face every site can act as the step's edge, and the terraces have no paths of their own. As the precursor lands, a ligand already lets go of much of its hold on the metal, so its binding includes that, and its first barriers aren't those of the whole molecule. Whether a search finds such a form is partly chance, and can make similar precursors' binding differ by over 2 eV. The precursor's carbon has no sink in the model's main runs, so any that stays shuts the face, and limits the growth by assumption. A lack of deposition by the precursor alone, or a window's upper end, is therefore no sign that it's stable. In the other limit, if its carbon can also become graphite with no barrier, which may be too easy, the precursor alone still stops up to 650 °C in rev-vdW-DF2. Other residues, or fragments that don't reach bare C, can still shut the face, so that is no sign of stability either. At 325 °C in rev-vdW-DF2; 325 °C in RPBE the cycles don't settle, but swing, and their mean is given. Such swings need the model's uniform layer, and may not be real.", "rev-vdW-DF2": 648.0, "r²SCAN+rVV10": 673.0, "optB88-vdW": 648.0, "RPBE": 623.0}], "agreement": {"margin": 25.0, "all methods but RPBE": {"on_each_member's_sign": {"agree": 3, "disagree": 0}, "on_each_pair's_order": {"agree": 2, "disagree": 0, "too_close_to_tell": 1}}, "all methods": {"on_each_member's_sign": {"agree": 3, "disagree": 0}, "on_each_pair's_order": {"agree": 1, "disagree": 0, "too_close_to_tell": 2}}, "r²SCAN+rVV10 against rev-vdW-DF2": {"on_each_member's_sign": {"agree": 3, "disagree": 0}, "on_each_pair's_order": {"agree": 2, "disagree": 0, "too_close_to_tell": 1}, "mean_difference": 66.7, "mean_absolute_difference_as_percent_of_the_mean_size": 8.7, "mean_absolute_difference_in_changes_between_members_as_percent_of_their_mean_size": 37.5}, "optB88-vdW against rev-vdW-DF2": {"on_each_member's_sign": {"agree": 3, "disagree": 0}, "on_each_pair's_order": {"agree": 3, "disagree": 0}, "mean_difference": 0.0, "mean_absolute_difference_as_percent_of_the_mean_size": 0.0, "mean_absolute_difference_in_changes_between_members_as_percent_of_their_mean_size": 0.0}, "RPBE against rev-vdW-DF2": {"on_each_member's_sign": {"agree": 2, "disagree": 0}, "on_each_pair's_order": {"agree": 0, "disagree": 0, "too_close_to_tell": 1}, "mean_difference": -100.0, "mean_absolute_difference_as_percent_of_the_mean_size": 13.8, "mean_absolute_difference_in_changes_between_members_as_percent_of_their_mean_size": 100.0}}}, {"quantity": "the lowest temperature at which one dose of the precursor by itself leaves a C atom a nm² in broken ligands, in K", "methods_and_checks": ["Our own mean-field simulations of thermal ALD on one face of the film, every 25 °C from 50 to 650 °C, with rate constants from plane-wave DFT: rev-vdW-DF2's structures and vibrations, and each functional's single points. Doses are 10 Pa of the precursor for 2 s and 100 Pa of each co-reactant for 10 s. optB88-vdW is close kin to rev-vdW-DF2, and RPBE has no dispersion, which can give a molecule a false barrier to landing. The model has only the film's own surface and buries free carbon only where a quantity says so, so it can miss the decomposition that ends a real window. It assumes that by-products never return, so that an uphill cycle can run, that a dose of Si or B limits itself, and that just one layer of a compound film can react in a cycle, and mixes freely. It also assumes that H and a co-reactant's own species don't crowd the precursor's, though in DFT's layers they do. Many windows rest on that, so a note gives rev-vdW-DF2's value with shared crowding where it differs. Each cycle has its own list of steps, whose choice can change a carbon-bearing precursor's growth hundreds of times, and decide whether there is any. A full layer can jam, since a step's products need their whole size in it, which can give a false lack of growth. Growth can be very sensitive to those sizes: making one residue 7% smaller cut one cycle's a hundredfold, and giving fragments that differ only in H their own sizes, in place of one, moved some onsets by over 200 K, in several functionals alike. Growth counts as the film's where it's near its composition, the precursor doesn't go on depositing with its residues, and no one foreign solid stays favoured, with over one atom a nm² of its foreign elements on the face, through all the doses (in unlimited growth, the precursor's) of the last cycle, or of most of the last ones where they swing. One usually is after some dose, so a real film may be impure. Growth doesn't count as self-limited where a longer dose of the precursor, or of a co-reactant with Al or Zn, was found to raise the deposit steeply, to several layers. All four functionals put every checked deposition from a halide, a carbonyl or RuO4 too far uphill, by about half of its enthalpy's mean size, so a lack of growth, or etching, may be false even where they agree. This model missed our pass mark against published processes (70% of each outcome right, and temperatures within 50 K, better than guessing their median and 75% in order). So did an earlier version, whose cases guided its changes. It ran at its own doses, on flat faces, and is fitted to no case, but wasn't built blind to any. Growth counted, self-limited or not, at any temperature that the paper tried, unless one foreign solid stayed favoured. The figures are rev-vdW-DF2's. Its new cases are too few for a pass. Of 6 processes that grew the metal, it grew it in 3, but all of those are just old cases with one more dose. In 6 that grew an oxide or a nitride, it grew no metal, but nothing else either. For 7 precursors, its temperatures of decomposition were a mean 219 K from the published ones (42% of the absolute temperature; +162 K with its sign), or 120 K (23%; +40 K) if their carbon can become graphite, against 85 K for guessing their median. Many of the published ones are only upper bounds, and one is disputed. On the old cases, which are no test of the changes, it grew the metal in 19 of the 24 that did (RPBE in 4, and rev-vdW-DF2 in 2 if every adsorbate crowds every other), and wrongly in 3 of the 11 that didn't. It was off by 78 K (16%; +58 K) in 18 lowest reported temperatures of growth, against 47 K for guessing, and by 267 K (50%; +255 K) in 8 of decomposition, or 126 K (24%; +37 K) with graphite, against 86 K. Temperatures outside 50 to 650 °C count as those ends, and without graphite 9 of the 15 precursors didn't decompose below 650 °C. Most of the processes that grew the metal burn the ligands of Ru, Rh or Ir, and none confirms the model's growth from a chloride, or of a silicide or an aluminide. The model also missed our pass mark on published processes for Co, Cu, Ni, Pt, W and four nitrides, with no silicide or aluminide among them. They were listed beforehand, but the model was then changed after runs on closely related cycles, and a few weren't calculated. In rev-vdW-DF2 it grew the metal in 13 of 15 that did (7 if every adsorbate crowds every other, and 4 in RPBE), though two of those were only a Cu precursor's own decomposition. The count stayed at 13 until more of nitrogen's steps were added, which made it 14, but that came after these results had been seen, so the gain is no test. It grew the metal in just 2 of 12 more that had been set aside as poorer tests. It grew a conducting nitride in 2 of 10 that did, and only from 450 °C. Of 28 that gave an oxide, another nitride or nothing, it wrongly grew the conductor in 11 (4 with that crowding), and nothing in 14. With O₂ or O₃ as the only co-reactant, all 12 processes of Co, Cu, Ni and W really gave oxides, but it gave the metal in 7. It was off by a mean 122 K (23% of the absolute temperature; +89 K with its sign) in 11 lowest reported temperatures of growth, most of all on the nitrides, against 79 K for guessing their median. In 11 temperatures of decomposition, many only bounds and none on Cu or Ni, it was off by 264 K (51%; +264 K), or 135 K (26%; +84 K) with graphite, against 66 K. Those figures count as 650 °C the 2 that didn't grow below that, and the 7 that didn't decompose (1 with graphite)."], "members": [{"member": "Ir(100)", "note": "Perhaps lower in rev-vdW-DF2, r²SCAN+rVV10, optB88-vdW and RPBE. The precursor's carbon has no sink in the model's main runs, so any that stays shuts the face, and limits the growth by assumption. A lack of deposition by the precursor alone, or a window's upper end, is therefore no sign that it's stable. In the other limit, if its carbon can also become graphite with no barrier, which may be too easy, the precursor alone still stops up to 650 °C in rev-vdW-DF2. Other residues, or fragments that don't reach bare C, can still shut the face, so that is no sign of stability either.", "rev-vdW-DF2": 323.0, "r²SCAN+rVV10": 323.0, "optB88-vdW": 323.0, "RPBE": 323.0}, {"member": "Ir(111)", "note": "None up to 923 K in RPBE. Perhaps lower in rev-vdW-DF2, r²SCAN+rVV10 and optB88-vdW. The precursor's carbon has no sink in the model's main runs, so any that stays shuts the face, and limits the growth by assumption. A lack of deposition by the precursor alone, or a window's upper end, is therefore no sign that it's stable. In the other limit, if its carbon can also become graphite with no barrier, which may be too easy, the precursor alone still stops up to 650 °C in rev-vdW-DF2. Other residues, or fragments that don't reach bare C, can still shut the face, so that is no sign of stability either.", "rev-vdW-DF2": 323.0, "r²SCAN+rVV10": 323.0, "optB88-vdW": 323.0}, {"member": "Ir(211)", "note": "Perhaps lower in rev-vdW-DF2, r²SCAN+rVV10, optB88-vdW and RPBE. In the model all sites are alike, and each fragment and top has the best place that was found, so on this face every site can act as the step's edge, and the terraces have no paths of their own. As the precursor lands, a ligand already lets go of much of its hold on the metal, so its binding includes that, and its first barriers aren't those of the whole molecule. Whether a search finds such a form is partly chance, and can make similar precursors' binding differ by over 2 eV. The precursor's carbon has no sink in the model's main runs, so any that stays shuts the face, and limits the growth by assumption. A lack of deposition by the precursor alone, or a window's upper end, is therefore no sign that it's stable. In the other limit, if its carbon can also become graphite with no barrier, which may be too easy, the precursor alone still stops up to 650 °C in rev-vdW-DF2. Other residues, or fragments that don't reach bare C, can still shut the face, so that is no sign of stability either.", "rev-vdW-DF2": 323.0, "r²SCAN+rVV10": 323.0, "optB88-vdW": 323.0, "RPBE": 323.0}], "agreement": {"margin": 25.0, "all methods but RPBE": {"on_each_member's_sign": {"agree": 3, "disagree": 0}, "on_each_pair's_order": {"agree": 0, "disagree": 0, "too_close_to_tell": 3}}, "all methods": {"on_each_member's_sign": {"agree": 3, "disagree": 0}, "on_each_pair's_order": {"agree": 0, "disagree": 0, "too_close_to_tell": 3}}, "r²SCAN+rVV10 against rev-vdW-DF2": {"on_each_member's_sign": {"agree": 3, "disagree": 0}, "on_each_pair's_order": {"agree": 0, "disagree": 0, "too_close_to_tell": 3}, "mean_difference": 0.0, "mean_absolute_difference_as_percent_of_the_mean_size": 0.0, "mean_absolute_difference_in_changes_between_members_as_percent_of_their_mean_size": null}, "optB88-vdW against rev-vdW-DF2": {"on_each_member's_sign": {"agree": 3, "disagree": 0}, "on_each_pair's_order": {"agree": 0, "disagree": 0, "too_close_to_tell": 3}, "mean_difference": 0.0, "mean_absolute_difference_as_percent_of_the_mean_size": 0.0, "mean_absolute_difference_in_changes_between_members_as_percent_of_their_mean_size": null}, "RPBE against rev-vdW-DF2": {"on_each_member's_sign": {"agree": 2, "disagree": 0}, "on_each_pair's_order": {"agree": 0, "disagree": 0, "too_close_to_tell": 1}, "mean_difference": 0.0, "mean_absolute_difference_as_percent_of_the_mean_size": 0.0, "mean_absolute_difference_in_changes_between_members_as_percent_of_their_mean_size": null}}}, {"quantity": "the width of the film's window of self-limited growth up to 400 °C, in K (25 for each temperature in it)", "methods_and_checks": ["Our own mean-field simulations of thermal ALD on one face of the film, every 25 °C from 50 to 650 °C, with rate constants from plane-wave DFT: rev-vdW-DF2's structures and vibrations, and each functional's single points. Doses are 10 Pa of the precursor for 2 s and 100 Pa of each co-reactant for 10 s. optB88-vdW is close kin to rev-vdW-DF2, and RPBE has no dispersion, which can give a molecule a false barrier to landing. The model has only the film's own surface and buries free carbon only where a quantity says so, so it can miss the decomposition that ends a real window. It assumes that by-products never return, so that an uphill cycle can run, that a dose of Si or B limits itself, and that just one layer of a compound film can react in a cycle, and mixes freely. It also assumes that H and a co-reactant's own species don't crowd the precursor's, though in DFT's layers they do. Many windows rest on that, so a note gives rev-vdW-DF2's value with shared crowding where it differs. Each cycle has its own list of steps, whose choice can change a carbon-bearing precursor's growth hundreds of times, and decide whether there is any. A full layer can jam, since a step's products need their whole size in it, which can give a false lack of growth. Growth can be very sensitive to those sizes: making one residue 7% smaller cut one cycle's a hundredfold, and giving fragments that differ only in H their own sizes, in place of one, moved some onsets by over 200 K, in several functionals alike. Growth counts as the film's where it's near its composition, the precursor doesn't go on depositing with its residues, and no one foreign solid stays favoured, with over one atom a nm² of its foreign elements on the face, through all the doses (in unlimited growth, the precursor's) of the last cycle, or of most of the last ones where they swing. One usually is after some dose, so a real film may be impure. Growth doesn't count as self-limited where a longer dose of the precursor, or of a co-reactant with Al or Zn, was found to raise the deposit steeply, to several layers. All four functionals put every checked deposition from a halide, a carbonyl or RuO4 too far uphill, by about half of its enthalpy's mean size, so a lack of growth, or etching, may be false even where they agree. This model missed our pass mark against published processes (70% of each outcome right, and temperatures within 50 K, better than guessing their median and 75% in order). So did an earlier version, whose cases guided its changes. It ran at its own doses, on flat faces, and is fitted to no case, but wasn't built blind to any. Growth counted, self-limited or not, at any temperature that the paper tried, unless one foreign solid stayed favoured. The figures are rev-vdW-DF2's. Its new cases are too few for a pass. Of 6 processes that grew the metal, it grew it in 3, but all of those are just old cases with one more dose. In 6 that grew an oxide or a nitride, it grew no metal, but nothing else either. For 7 precursors, its temperatures of decomposition were a mean 219 K from the published ones (42% of the absolute temperature; +162 K with its sign), or 120 K (23%; +40 K) if their carbon can become graphite, against 85 K for guessing their median. Many of the published ones are only upper bounds, and one is disputed. On the old cases, which are no test of the changes, it grew the metal in 19 of the 24 that did (RPBE in 4, and rev-vdW-DF2 in 2 if every adsorbate crowds every other), and wrongly in 3 of the 11 that didn't. It was off by 78 K (16%; +58 K) in 18 lowest reported temperatures of growth, against 47 K for guessing, and by 267 K (50%; +255 K) in 8 of decomposition, or 126 K (24%; +37 K) with graphite, against 86 K. Temperatures outside 50 to 650 °C count as those ends, and without graphite 9 of the 15 precursors didn't decompose below 650 °C. Most of the processes that grew the metal burn the ligands of Ru, Rh or Ir, and none confirms the model's growth from a chloride, or of a silicide or an aluminide. The model also missed our pass mark on published processes for Co, Cu, Ni, Pt, W and four nitrides, with no silicide or aluminide among them. They were listed beforehand, but the model was then changed after runs on closely related cycles, and a few weren't calculated. In rev-vdW-DF2 it grew the metal in 13 of 15 that did (7 if every adsorbate crowds every other, and 4 in RPBE), though two of those were only a Cu precursor's own decomposition. The count stayed at 13 until more of nitrogen's steps were added, which made it 14, but that came after these results had been seen, so the gain is no test. It grew the metal in just 2 of 12 more that had been set aside as poorer tests. It grew a conducting nitride in 2 of 10 that did, and only from 450 °C. Of 28 that gave an oxide, another nitride or nothing, it wrongly grew the conductor in 11 (4 with that crowding), and nothing in 14. With O₂ or O₃ as the only co-reactant, all 12 processes of Co, Cu, Ni and W really gave oxides, but it gave the metal in 7. It was off by a mean 122 K (23% of the absolute temperature; +89 K with its sign) in 11 lowest reported temperatures of growth, most of all on the nitrides, against 79 K for guessing their median. In 11 temperatures of decomposition, many only bounds and none on Cu or Ni, it was off by 264 K (51%; +264 K), or 135 K (26%; +84 K) with graphite, against 66 K. Those figures count as 650 °C the 2 that didn't grow below that, and the 7 that didn't decompose (1 with graphite)."], "members": [{"member": "Ir(100)", "note": "The precursor's carbon has no sink in the model's main runs, so any that stays shuts the face, and limits the growth by assumption. A lack of deposition by the precursor alone, or a window's upper end, is therefore no sign that it's stable. In the other limit, if its carbon can also become graphite with no barrier, which may be too easy, the precursor alone still stops up to 650 °C in rev-vdW-DF2. Other residues, or fragments that don't reach bare C, can still shut the face, so that is no sign of stability either. At 375 °C in optB88-vdW, where no growth is given, Ir starts to deposit within 200 more cycles, though perhaps not as the pure film. A functional was run so long at one temperature at most, so growth may start late at others too.", "rev-vdW-DF2": 0.0, "r²SCAN+rVV10": 0.0, "optB88-vdW": 0.0, "RPBE": 75.0}, {"member": "Ir(111)", "note": "The precursor's carbon has no sink in the model's main runs, so any that stays shuts the face, and limits the growth by assumption. A lack of deposition by the precursor alone, or a window's upper end, is therefore no sign that it's stable. In the other limit, if its carbon can also become graphite with no barrier, which may be too easy, the precursor alone still stops up to 650 °C in rev-vdW-DF2. Other residues, or fragments that don't reach bare C, can still shut the face, so that is no sign of stability either. At 400 °C in r²SCAN+rVV10; 575 °C in optB88-vdW the cycles don't settle, but swing, and their mean is given. Such swings need the model's uniform layer, and may not be real.", "rev-vdW-DF2": 0.0, "r²SCAN+rVV10": 0.0, "optB88-vdW": 0.0, "RPBE": 0.0}, {"member": "Ir(211)", "note": "With shared crowding, 25 K. At 400 °C rev-vdW-DF2 favours solid C after Ir(hfac)(CO)2, by 0.21 eV an atom. The model keeps such atoms on top, for another dose to remove, so a real film may be less pure, or that solid. In the model all sites are alike, and each fragment and top has the best place that was found, so on this face every site can act as the step's edge, and the terraces have no paths of their own. As the precursor lands, a ligand already lets go of much of its hold on the metal, so its binding includes that, and its first barriers aren't those of the whole molecule. Whether a search finds such a form is partly chance, and can make similar precursors' binding differ by over 2 eV. The precursor's carbon has no sink in the model's main runs, so any that stays shuts the face, and limits the growth by assumption. A lack of deposition by the precursor alone, or a window's upper end, is therefore no sign that it's stable. In the other limit, if its carbon can also become graphite with no barrier, which may be too easy, the precursor alone still stops up to 650 °C in rev-vdW-DF2. Other residues, or fragments that don't reach bare C, can still shut the face, so that is no sign of stability either. At 325 °C in rev-vdW-DF2; 325 °C in RPBE the cycles don't settle, but swing, and their mean is given. Such swings need the model's uniform layer, and may not be real.", "rev-vdW-DF2": 50.0, "r²SCAN+rVV10": 25.0, "optB88-vdW": 50.0, "RPBE": 50.0}], "agreement": {"margin": 25.0, "all methods but RPBE": {"on_each_member's_sign": {"agree": 0, "disagree": 0, "too_close_to_tell": 3}, "on_each_pair's_order": {"agree": 0, "disagree": 0, "too_close_to_tell": 3}}, "all methods": {"on_each_member's_sign": {"agree": 0, "disagree": 0, "too_close_to_tell": 3}, "on_each_pair's_order": {"agree": 0, "disagree": 0, "too_close_to_tell": 3}}, "r²SCAN+rVV10 against rev-vdW-DF2": {"on_each_member's_sign": {"agree": 0, "disagree": 0, "too_close_to_tell": 3}, "on_each_pair's_order": {"agree": 0, "disagree": 0, "too_close_to_tell": 3}, "mean_difference": -8.33, "mean_absolute_difference_as_percent_of_the_mean_size": null, "mean_absolute_difference_in_changes_between_members_as_percent_of_their_mean_size": 50.0}, "optB88-vdW against rev-vdW-DF2": {"on_each_member's_sign": {"agree": 1, "disagree": 0, "too_close_to_tell": 2}, "on_each_pair's_order": {"agree": 2, "disagree": 0, "too_close_to_tell": 1}, "mean_difference": 0.0, "mean_absolute_difference_as_percent_of_the_mean_size": null, "mean_absolute_difference_in_changes_between_members_as_percent_of_their_mean_size": 0.0}, "RPBE against rev-vdW-DF2": {"on_each_member's_sign": {"agree": 1, "disagree": 0, "too_close_to_tell": 2}, "on_each_pair's_order": {"agree": 1, "disagree": 0, "too_close_to_tell": 2}, "mean_difference": 25.0, "mean_absolute_difference_as_percent_of_the_mean_size": null, "mean_absolute_difference_in_changes_between_members_as_percent_of_their_mean_size": 150.0}}}]}